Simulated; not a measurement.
{"material": "Pnma SnS(100) on I-42d AgAlSe₂(103)", "family": "junctions of semiconductors and insulators", "design": {"substrate": "AgAlSe2", "film": "SnS", "fit": 1}, "method": "One abrupt interface between two stoichiometric slabs in vacuum, at 0 K, with the film strained to the substrate. Indices are on the axes of each space group's standard setting. Each crystal was relaxed beforehand in r²SCAN+rVV10 in VASP. The learned potential PET-MAD ranked its faces and endings, and with D3 chose the arrangement, and but for magnetic metals and some other magnets set the film's thinning and inner displacements and each slab's far face, which DFT holds as they are. r²SCAN+rVV10 in our DFT code (PAW, 480 eV, dipole correction) relaxed up to 6 Å on each side of the interface, and the same atoms of each slab alone, for up to three pairs of endings. The values are those of the pair with the highest work of separation less the cost of its two cuts, which is the potential's less what the bare slabs gain in DFT. Band edges are those of the unstrained bulk crystals in HSE06, plus any spin–orbit shift from r²SCAN in VASP, lined up by the atoms' potentials in each slab's middle, and followed to the interface along any field there.", "check_against_measurements": {"summary": "The valence offsets were compared with published measurements on 103 pairs, whatever face was measured, and the conduction offsets on 40, many of them derived from measured gaps. They were 0.91 and 0.93 eV off (root mean square). Half of the valence offsets were within 0.38 eV, but 19 missed by over 1 eV, and the worst by 3.9 eV. Sorted afterwards, those with a face that is said to be made neutral by a partly filled plane, or with a warning of a field, did no better than predicting no change, and those with a gap of over 6 eV were about 1.2 eV off. The work and the dipole are unchecked. About a fifth of the library was added after this comparison: most of its magnets, ordered alloys and semimetals, every crystal of over 24 atoms, and those with Pr, Nd or a noble gas.", "properties": {"valence offset": {"bar": "missed, with a mean error in a change of 0.92 eV, against a bar of 0.35 and 1.76 for predicting no change", "least_change_taken_as_resolved": "0.95 eV"}, "conduction offset": {"bar": "missed, with a mean error in a change of 0.70 eV, against a bar of 0.35 and 1.42 for predicting no change", "least_change_taken_as_resolved": "0.95 eV"}}}, "known_limit": "Our DFT code often warns that a k-mesh, which is shifted off Γ, lacks the crystal's symmetry. For 107 bulk crystals with that warning, the HSE06 gaps were within 0.1 eV of VASP's. Its effect on the slabs is untested.", "warnings": ["Nothing tests how far the two crystals would react in time, or whether this interface could be grown. Other faces, endings or oxygen contents can give very different values."], "substrate": {"formula": "AgAlSe2", "space_group": "I-42d", "lattice_lengths_A": [5.976, 5.976, 10.875], "face": "(103)", "cells_in_the_ending": 1, "outer_planes_before_relaxing": "Ag, Se at 0.4 Å, AgSe at 0.9 Å, Al at 1.5 Å", "on_the_relaxed_bare_face": "each element's outermost atom lies at a depth of 0.0 Å for Se, 0.8 Å for Ag and 1.8 Å for Al", "hse06_gap_eV": 2.31, "r2scan_rvv10_gap_without_spin_orbit_coupling_eV": 1.78, "spin_orbit_coupling_included": true, "bare_ionisation_energy_eV": 6.51, "bare_electron_affinity_eV": 4.2}, "film": {"formula": "SnS", "space_group": "Pnma", "lattice_lengths_A": [11.164, 3.962, 4.426], "face": "(100)", "cells_in_the_ending": 1, "outer_planes_before_relaxing": "Sn, S at 0.3 Å, S at 2.6 Å, Sn at 2.9 Å", "on_the_relaxed_bare_face": "each element's outermost atom lies at a depth of 0.0 Å for Sn and 0.4 Å for S", "note": "The lattice lengths are the unstrained crystal's, and the bare levels the strained film's.", "hse06_gap_eV": 1.23, "r2scan_rvv10_gap_without_spin_orbit_coupling_eV": 1.05, "spin_orbit_coupling_included": true, "bare_ionisation_energy_eV": 4.78, "bare_electron_affinity_eV": 3.55}, "fit": "7 cells of SnS(100) on 2 of AgAlSe₂(103), with [011] along [010], in 125.3 Å² and 208 atoms; the film is strained by +2.8% and −0.7% in the plane and −0.7% along its normal", "values": {"valence_offset_eV": 1.05, "conduction_offset_eV": -0.03, "work_of_separation_J_per_m2": 0.33, "shortest_distance_across_A": 2.67, "interface_dipole_eV": -0.68, "alignment": "between types I and II, as the two conduction edges are nearly level"}, "standard_errors": {}, "definitions": {"valence_offset_eV": "The film's valence edge less the substrate's.", "conduction_offset_eV": "The film's conduction edge less the substrate's.", "work_of_separation_J_per_m2": "The energy to part the interface into two relaxed slabs, with the film still strained.", "shortest_distance_across_A": "The shortest distance between an atom of the substrate and one of the film.", "interface_dipole_eV": "How far joining raises the film's levels against the substrate's, from where a common vacuum level puts them."}, "search": ["the learned potential PET-MAD, with D3's dispersion, relaxed 64 placings of 2 pairs of endings, and has a work of separation of 0.33 J/m² for this one", "AgAlSe₂ ends, before relaxing and in one cell of its face, in Ag, Se at 0.4 Å, AgSe at 0.9 Å, Al at 1.5 Å", "SnS ends, before relaxing and in one cell of its face, in Sn, S at 0.3 Å, S at 2.6 Å, Sn at 2.9 Å"], "other_endings": ["in the same DFT with AgAlSe₂ ending in Se, Al at 0.5 Å, Se at 0.9 Å, Al at 1.3 Å, which ranks 0.05 J/m² behind: valence offset +1.51 eV, conduction offset +0.42 eV, dipole −0.66 eV and work of separation 0.28 J/m², with a bare ionisation energy of 6.94 eV for AgAlSe₂ and S–Al nearest across (its joined cell's furthest atom, of S, moved 1.26 Å; less sure, for a rearranged joined cell)"], "bonding": "shortest distance across 2.67 Å (S–Ag, the film's atom first); contacts within 1.17 times their covalent radii and 0.7 Å of both atoms' shortest: S–Ag 1.6 per nm² at 2.67–2.68 Å, Sn–Ag 1.6 per nm² at 2.80–2.85 Å", "structure": {"cell_A": [[5.976, 0.0, 0.0], [0.0, 20.969, 0.0], [0.0, 0.0, 53.76]], "symbols": "Se Al Se Al Se Ag Se Ag Se Al Se Al Se Ag Se Ag Se Al Se Al Se Ag Se Ag Se Al Se Al Se Ag Se Ag Se Al Se Al Se Ag Se Ag Se Al Se Al Se Ag Se Ag Se Al Se Al Se Ag Se Ag Se Al Se Al Se Ag Se Ag Se Al Se Al Se Ag Se Ag Se Al Se Al Se Ag Se Ag Se Al Se Al Se Ag Se Ag Se Al Se Al Se Ag Se Ag Sn S S Sn Sn S S Sn Sn S S Sn Sn S S Sn Sn S S Sn Sn S S Sn Sn S S Sn Sn S S Sn Sn S S Sn Sn S S Sn Sn S S Sn Sn S S Sn Sn S S Sn Sn S S Sn Sn S S Sn Sn S S Sn Sn S S Sn Sn S S Sn Sn S S Sn Sn S S Sn Sn S S Sn Sn S S Sn Sn S S Sn Sn S S Sn Sn S S Sn Sn S S Sn Sn S S Sn Sn S S Sn", "substrate_atoms": 96, "positions_from_the_learned_potential_A": [[4.34, 8.94, 6.59], [5.4, 7.54, 7.95], [4.7, 5.26, 7.7], [5.64, 3.57, 9.02], [4.56, 1.52, 8.84], [3.42, 9.8, 8.79], [1.24, 7.98, 9.42], [3.11, 6.11, 9.65], [1.69, 3.84, 10.15], [3.02, 1.86, 10.61], [4.65, 10.43, 11.03], [0.02, 8.47, 11.4], [4.48, 6.66, 11.88], [0.02, 4.47, 12.1], [4.26, 2.51, 12.57], [0.0, 0.53, 12.96], [1.49, 8.85, 13.23], [2.99, 7.05, 13.73], [1.71, 5.07, 14.12], [2.99, 3.09, 14.51], [1.49, 1.29, 15.01], [5.98, 9.61, 15.28], [4.26, 7.62, 15.67], [0.0, 5.64, 16.06], [4.48, 3.47, 16.33], [0.0, 1.68, 16.83], [1.71, 10.18, 17.22], [2.99, 8.2, 17.61], [1.49, 6.4, 18.11], [2.99, 4.23, 18.38], [1.28, 2.25, 18.77], [2.99, 0.27, 19.16], [4.48, 8.58, 19.43], [0.0, 6.77, 19.91], [4.68, 4.8, 20.33], [0.02, 2.82, 20.72], [4.53, 0.97, 21.15], [3.05, 9.33, 21.54], [1.26, 7.36, 21.88], [3.17, 5.38, 22.44], [1.55, 3.25, 22.51], [3.1, 1.43, 23.02], [4.6, 10.01, 23.57], [5.44, 7.83, 23.33], [4.36, 6.29, 24.59], [5.46, 3.99, 24.01], [4.13, 1.99, 25.01], [0.27, 0.61, 25.68], [1.35, 19.42, 6.59], [2.41, 18.02, 7.95], [1.71, 15.74, 7.7], [2.65, 14.06, 9.02], [1.57, 12.01, 8.84], [0.44, 20.28, 8.79], [4.23, 18.47, 9.42], [0.12, 16.59, 9.65], [4.67, 14.33, 10.15], [0.04, 12.34, 10.61], [1.66, 20.92, 11.03], [3.01, 18.95, 11.4], [1.49, 17.15, 11.88], [3.0, 14.96, 12.1], [1.28, 13.0, 12.57], [2.99, 11.02, 12.96], [4.48, 19.33, 13.23], [0.0, 17.53, 13.73], [4.7, 15.55, 14.12], [0.0, 13.57, 14.51], [4.48, 11.77, 15.01], [2.99, 20.09, 15.28], [1.28, 18.11, 15.67], [2.99, 16.12, 16.06], [1.49, 13.96, 16.33], [2.99, 12.16, 16.83], [4.7, 20.66, 17.22], [0.0, 18.68, 17.61], [4.48, 16.88, 18.11], [5.98, 14.71, 18.38], [4.26, 12.73, 18.77], [0.0, 10.75, 19.16], [1.49, 19.07, 19.43], [3.0, 17.26, 19.91], [1.69, 15.3, 20.34], [3.01, 13.33, 20.71], [1.52, 11.49, 21.15], [0.13, 19.81, 21.59], [4.26, 17.86, 21.87], [0.19, 15.89, 22.47], [4.53, 13.75, 22.53], [0.06, 11.9, 23.0], [1.66, 20.5, 23.62], [2.45, 18.32, 23.31], [1.44, 16.74, 24.6], [2.63, 14.47, 24.25], [1.18, 12.41, 24.96], [3.35, 11.09, 25.7], [1.58, 0.14, 47.17], [4.96, 0.51, 46.81], [1.97, 0.49, 44.62], [4.56, 0.13, 44.27], [0.75, 20.35, 41.63], [3.33, 19.97, 41.27], [0.34, 19.97, 39.05], [3.73, 20.35, 38.69], [1.55, 0.09, 36.08], [4.94, 0.47, 35.73], [1.95, 0.47, 33.49], [4.54, 0.09, 33.15], [0.71, 20.35, 30.46], [3.28, 19.94, 30.16], [0.26, 19.97, 27.85], [3.62, 20.39, 27.59], [4.15, 18.11, 47.17], [1.55, 18.48, 46.81], [4.53, 18.47, 44.62], [1.15, 18.1, 44.27], [3.31, 17.36, 41.63], [5.89, 16.97, 41.27], [2.9, 16.97, 39.05], [0.32, 17.36, 38.69], [4.11, 18.06, 36.08], [1.53, 18.44, 35.73], [4.52, 18.44, 33.49], [1.13, 18.07, 33.15], [3.27, 17.32, 30.51], [5.88, 16.99, 30.22], [2.88, 17.0, 27.95], [0.24, 17.28, 27.58], [3.29, 12.12, 47.17], [0.7, 12.49, 46.81], [3.68, 12.48, 44.62], [0.29, 12.11, 44.27], [2.45, 11.37, 41.63], [5.04, 10.98, 41.27], [2.05, 10.98, 39.05], [5.44, 11.36, 38.69], [3.26, 12.07, 36.08], [0.67, 12.45, 35.73], [3.66, 12.45, 33.49], [0.27, 12.07, 33.15], [2.52, 11.37, 30.52], [5.04, 11.0, 30.02], [1.99, 10.86, 27.97], [5.56, 11.56, 27.37], [0.73, 15.11, 47.17], [4.11, 15.48, 46.81], [1.12, 15.47, 44.62], [3.71, 15.1, 44.27], [5.87, 14.36, 41.63], [2.48, 13.98, 41.27], [5.46, 13.98, 39.05], [2.88, 14.36, 38.69], [0.7, 15.07, 36.08], [4.09, 15.45, 35.73], [1.1, 15.45, 33.49], [3.69, 15.07, 33.15], [5.92, 14.36, 30.49], [2.56, 13.98, 30.12], [5.61, 14.11, 27.91], [2.95, 14.42, 27.55], [2.44, 6.13, 47.17], [5.82, 6.5, 46.81], [2.83, 6.48, 44.62], [5.42, 6.12, 44.27], [1.6, 5.37, 41.63], [4.18, 4.99, 41.27], [1.2, 4.99, 39.05], [4.59, 5.37, 38.69], [2.4, 6.08, 36.08], [5.8, 6.46, 35.73], [2.81, 6.46, 33.49], [5.4, 6.08, 33.15], [1.6, 5.36, 30.52], [4.2, 5.0, 30.28], [1.25, 4.98, 27.92], [4.55, 5.24, 27.63], [5.85, 9.12, 47.17], [3.26, 9.49, 46.81], [0.26, 9.48, 44.62], [2.85, 9.11, 44.27], [5.02, 8.37, 41.63], [1.62, 7.99, 41.27], [4.61, 7.99, 39.05], [2.02, 8.37, 38.69], [5.82, 9.08, 36.08], [3.24, 9.46, 35.73], [0.25, 9.46, 33.49], [2.83, 9.08, 33.15], [4.95, 8.38, 30.41], [1.58, 7.95, 30.1], [4.55, 7.9, 27.9], [1.96, 8.19, 27.53], [5.0, 3.13, 47.17], [2.4, 3.5, 46.81], [5.39, 3.49, 44.62], [2.0, 3.12, 44.27], [4.16, 2.38, 41.63], [0.77, 1.99, 41.27], [3.76, 1.99, 39.05], [1.17, 2.38, 38.69], [4.96, 3.09, 36.08], [2.38, 3.47, 35.73], [5.37, 3.46, 33.49], [1.98, 3.09, 33.15], [4.17, 2.4, 30.69], [0.77, 2.01, 30.18], [3.78, 2.0, 28.2], [1.3, 2.41, 27.66]], "relaxed_positions_A": [[4.34, 8.94, 6.59], [5.4, 7.54, 7.95], [4.7, 5.26, 7.7], [5.64, 3.57, 9.02], [4.56, 1.52, 8.84], [3.42, 9.8, 8.79], [1.24, 7.98, 9.42], [3.11, 6.11, 9.65], [1.69, 3.84, 10.15], [3.02, 1.86, 10.61], [4.65, 10.43, 11.03], [0.02, 8.47, 11.4], [4.48, 6.66, 11.88], [0.02, 4.47, 12.1], [4.26, 2.51, 12.57], [0.0, 0.53, 12.96], [1.49, 8.85, 13.23], [2.99, 7.05, 13.73], [1.71, 5.07, 14.12], [2.99, 3.09, 14.51], [1.49, 1.29, 15.01], [5.98, 9.61, 15.28], [4.26, 7.62, 15.67], [0.0, 5.64, 16.06], [4.48, 3.47, 16.33], [0.0, 1.68, 16.83], [1.71, 10.18, 17.22], [2.99, 8.2, 17.61], [1.49, 6.4, 18.11], [2.99, 4.23, 18.38], [1.28, 2.25, 18.77], [2.99, 0.27, 19.16], [4.48, 8.58, 19.43], [0.01, 6.77, 19.92], [4.69, 4.8, 20.32], [0.02, 2.82, 20.72], [4.52, 0.98, 21.15], [3.06, 9.36, 21.54], [1.27, 7.36, 21.88], [3.18, 5.35, 22.44], [1.53, 3.24, 22.52], [3.09, 1.43, 23.03], [4.61, 10.01, 23.57], [5.44, 7.83, 23.32], [4.33, 6.3, 24.58], [5.43, 4.0, 24.01], [4.12, 2.0, 25.01], [0.26, 0.62, 25.72], [1.35, 19.42, 6.59], [2.41, 18.02, 7.95], [1.71, 15.74, 7.7], [2.65, 14.06, 9.02], [1.57, 12.01, 8.84], [0.44, 20.28, 8.79], [4.23, 18.47, 9.42], [0.12, 16.59, 9.65], [4.67, 14.33, 10.15], [0.04, 12.34, 10.61], [1.66, 20.92, 11.03], [3.01, 18.95, 11.4], [1.49, 17.15, 11.88], [3.0, 14.96, 12.1], [1.28, 13.0, 12.57], [2.99, 11.02, 12.96], [4.48, 19.33, 13.23], [0.0, 17.53, 13.73], [4.7, 15.55, 14.12], [0.0, 13.57, 14.51], [4.48, 11.77, 15.01], [2.99, 20.09, 15.28], [1.28, 18.11, 15.67], [2.99, 16.12, 16.06], [1.49, 13.96, 16.33], [2.99, 12.16, 16.83], [4.7, 20.66, 17.22], [0.0, 18.68, 17.61], [4.48, 16.88, 18.11], [5.98, 14.71, 18.38], [4.26, 12.73, 18.77], [0.0, 10.75, 19.16], [1.49, 19.07, 19.43], [3.0, 17.27, 19.92], [1.7, 15.3, 20.33], [3.01, 13.33, 20.72], [1.52, 11.5, 21.15], [0.13, 19.85, 21.59], [4.27, 17.87, 21.87], [0.2, 15.86, 22.47], [4.53, 13.74, 22.53], [0.07, 11.91, 23.01], [1.65, 20.51, 23.62], [2.47, 18.33, 23.32], [1.43, 16.76, 24.59], [2.6, 14.48, 24.21], [1.21, 12.41, 24.96], [3.36, 11.08, 25.73], [1.56, 0.11, 47.17], [4.94, 0.48, 46.81], [1.95, 0.47, 44.62], [4.54, 0.1, 44.27], [0.72, 20.33, 41.63], [3.31, 19.94, 41.28], [0.32, 19.94, 39.05], [3.71, 20.33, 38.69], [1.53, 0.07, 36.08], [4.92, 0.45, 35.73], [1.93, 0.45, 33.5], [4.52, 0.07, 33.15], [0.72, 20.36, 30.48], [3.29, 19.94, 30.16], [0.26, 19.97, 27.86], [3.64, 20.4, 27.6], [4.12, 18.09, 47.17], [1.53, 18.46, 46.81], [4.51, 18.44, 44.62], [1.12, 18.08, 44.27], [3.28, 17.33, 41.63], [5.87, 16.95, 41.28], [2.88, 16.95, 39.05], [0.29, 17.33, 38.69], [4.09, 18.04, 36.08], [1.5, 18.42, 35.73], [4.49, 18.42, 33.5], [1.1, 18.04, 33.15], [3.27, 17.33, 30.54], [5.88, 17.0, 30.22], [2.86, 17.0, 27.96], [0.23, 17.28, 27.61], [3.27, 12.09, 47.17], [0.67, 12.47, 46.81], [3.66, 12.45, 44.62], [0.27, 12.08, 44.27], [2.43, 11.34, 41.63], [5.02, 10.96, 41.28], [2.03, 10.96, 39.05], [5.42, 11.34, 38.69], [3.23, 12.05, 36.08], [0.65, 12.43, 35.73], [3.64, 12.43, 33.5], [0.25, 12.05, 33.15], [2.51, 11.37, 30.55], [5.03, 11.0, 30.01], [1.96, 10.85, 27.99], [5.54, 11.57, 27.41], [0.71, 15.09, 47.17], [4.09, 15.46, 46.81], [1.1, 15.45, 44.62], [3.68, 15.08, 44.27], [5.85, 14.34, 41.63], [2.45, 13.95, 41.28], [5.44, 13.95, 39.05], [2.86, 14.34, 38.69], [0.67, 15.04, 36.08], [4.07, 15.43, 35.73], [1.08, 15.42, 33.5], [3.66, 15.05, 33.15], [5.93, 14.37, 30.53], [2.55, 13.98, 30.12], [5.61, 14.11, 27.94], [2.97, 14.43, 27.57], [2.42, 6.1, 47.17], [5.8, 6.47, 46.81], [2.8, 6.46, 44.62], [5.39, 6.09, 44.27], [1.58, 5.35, 41.63], [4.16, 4.97, 41.28], [1.17, 4.97, 39.05], [4.56, 5.35, 38.69], [2.38, 6.06, 36.08], [5.77, 6.44, 35.73], [2.79, 6.44, 33.5], [5.37, 6.06, 33.15], [1.6, 5.35, 30.54], [4.2, 5.0, 30.27], [1.25, 4.99, 27.93], [4.54, 5.24, 27.66], [5.83, 9.1, 47.17], [3.23, 9.47, 46.81], [0.24, 9.46, 44.62], [2.83, 9.09, 44.27], [4.99, 8.35, 41.63], [1.6, 7.96, 41.28], [4.59, 7.96, 39.05], [2.0, 8.34, 38.69], [5.79, 9.05, 36.08], [3.21, 9.43, 35.73], [0.22, 9.43, 33.5], [2.81, 9.06, 33.15], [4.96, 8.38, 30.43], [1.57, 7.95, 30.09], [4.54, 7.9, 27.9], [1.95, 8.2, 27.54], [4.98, 3.11, 47.17], [2.38, 3.48, 46.81], [5.36, 3.47, 44.62], [1.98, 3.1, 44.27], [4.14, 2.36, 41.63], [0.75, 1.97, 41.28], [3.73, 1.97, 39.05], [1.15, 2.35, 38.69], [4.94, 3.06, 36.08], [2.36, 3.44, 35.73], [5.35, 3.44, 33.5], [1.96, 3.06, 33.15], [4.19, 2.4, 30.72], [0.78, 2.01, 30.16], [3.8, 2.0, 28.21], [1.33, 2.43, 27.65]], "largest_force_eV_per_A": 0.04}, "run_times": ["structure search with the learned potential PET-MAD and D3 (208 atoms): 488 s on 16 vCPUs (AMD EPYC).", "r²SCAN+rVV10 potentials and edges of a bulk crystal in our DFT code, 2 runs (8 atoms): 6 to 8 s each on 16 vCPUs (AMD EPYC, Intel Xeon).", "HSE06 band edges of a bulk crystal in our DFT code, 2 runs (8 atoms): 9 to 20 s each on 16 vCPUs (AMD EPYC, Intel Xeon).", "r²SCAN+rVV10 relaxation of a slab in our DFT code, 2 runs (208 atoms): 650 to 938 s each on 60 vCPUs (Intel Xeon).", "r²SCAN+rVV10 single point of a slab in our DFT code, 2 runs (208 atoms): 324 to 431 s each on 60 vCPUs (Intel Xeon).", "r²SCAN+rVV10 relaxation of a slab in our DFT code, 3 runs (96 to 112 atoms): 119 to 460 s each on 16 vCPUs (Intel Xeon).", "r²SCAN+rVV10 single point of a slab in our DFT code, 3 runs (96 to 112 atoms): 50 to 190 s each on 16 vCPUs (Intel Xeon)."]}